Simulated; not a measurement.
{"reaction": "MoO2F2 + SiH3 → MoO2F + SiH3F", "what": "Abstraction in the gas: SiH3 takes F from Mo.", "about": "One reaction of two uncharged molecules in the gas. The first is a precursor for atomic layer or chemical vapour deposition, a fragment of one or the product of its earlier exchanges, and the other a co-reactant, etchant, by-product or radical that it may meet. Such reactions run where doses overlap, and are only analogues of those on a surface. The reaction was listed by rule, so the same pair may react faster in another way, and its molecules may never have been made. Each is taken as a monomer, though some, such as BH3 and many of Al's, dimerise. Formulas show which atoms are joined, and no multiple bonds.", "method": {"program": "PySCF 2.15.1, in Gaussian basis sets with density fitting. Elements beyond Kr have scalar-relativistic core potentials, and lighter ones no relativity.", "search": "The learned potential OrbMol-v2 searched each molecule's shapes, conformers and spins. It sought the path from random guesses with the bonds half made, and by drawing the free molecules together, and followed each saddle down on both sides. Isomers of one complex are taken to interconvert freely.", "structures": "The lowest few forms of each molecule and the lowest path's saddles were relaxed in ωB97X-D3(BJ), in def2-TZVP with def2-SVP on C and H. So were that path's intermediates, and the reactants' complex and the deepest one where the potential binds them by over 34 kJ/mol, in one whole spin. That functional also gave the harmonic vibrations (by finite differences), the dipoles, the Mayer bond orders and the Hirshfeld charges, whose free atoms are spherical, spin-restricted Hartree–Fock ones.", "energies": "Single points on those structures in def2-TZVPD, with no counterpoise correction. ωB97M-V is the main method, and each molecule has the spin that is lowest in it. Open shells are unrestricted, and so is a singlet saddle, pair's complex or molecule with a partly filled d shell, where ωB97X-D3(BJ) finds that lower. Those states were tested for stability only in that functional, from which the others start. The d⁰ molecules of Cr, Ru and Os were tested too, unless a doubt says otherwise, but are taken as open shells only where all four functionals prefer that by 8 kJ/mol or more, since exact exchange favours it. Other singlet molecules are restricted and untested. r²SCAN has no exact exchange, and usually puts barriers too low. Spin–orbit coupling is left out, but for the levels of free O, OH and halogen atoms, which are from separate first-order PBE0 runs in our DFT code.", "CCSD(T)": "On restricted Hartree–Fock orbitals with a frozen core, in def2-TZVPP, plus MP2's change on going to def2-QZVPP. It isn't extrapolated to a complete basis. Transition metals' outer s and p shells, and the d shells of Ga to Br and In to I, are correlated in these valence bases with no counterpoise correction, which overbinds their saddles and complexes (by up to 26 kJ/mol, or 39%, in a few tests in MP2).", "thermal_terms": "Ideal gases at 1 bar, of rigid rotors with unscaled harmonic vibrations, each in one conformer. The entropy of modes under about 100 cm⁻¹ is damped by Grimme's formula. All the methods share these terms.", "rates": "Transition-state theory from the free reactants over each saddle, with Eckart's tunnelling. That is in series with their meeting, as hard spheres 5 Å across, and with the products' parting, by detailed balance with such a meeting (or for a single product, with its falling apart at kT/h). They're forward rates, in the limit of high pressure, with any complex in a steady state. An error of 10 kJ/mol changes one eightfold at 300 °C. The shared entropies' error can be tenfold too, and isn't in the spread."}, "known_errors": ["Against measurements on small molecules, ωB97M-V missed three of our five marks. Its reaction enthalpies are off by 7 kJ/mol on average (8%) in 27 cases with no transition metal, which passed, and by 20 (24%) in 14 with one, which missed. Its 16 rates of abstraction are off threefold on average, which passed. Its 12 other rates are off twentyfold, and their changes between like cases by 106%, which missed. The worst are its only two of transition metals: Ti(NMe2)4 with NH3 is ten million times too slow, for no known reason, and Fe(CO)4 with H2, which changes spin, 20,000 times too fast. Its 20 activation energies are off by 7 kJ/mol (42%), which missed. In that order CCSD(T), which lacks that Ti case, is off by 6%, 16%, elevenfold, eightfold and 21%. Four more cases have no calculated rate. Nearly all the rates are of silanes and germanes, and none is of Mo, W, Ru, Rh or Ir, nor of an exchange between centres, a silylation, an addition to an oxo or a transfer of O.", "In 47 random cases with a rate, most of them small, a separate search from other random starts gave one over ten times higher in 1 (2%), by 300,000 times, and over ten times lower in 2.", "DFT refines only the potential's lowest saddle for a stage, unless that fails. "], "molecules": {"MoO2F2": {"spin": "singlet", "reacting_bonds": ["Mo–F 1.84 Å, order 0.82"], "charges_e": ["Mo +1.10"], "dipole_D": 0.82, "symmetry_number": 2}, "SiH3": {"spin": "doublet", "dipole_D": 0.01, "symmetry_number": 3}, "MoO2F": {"spin": "doublet", "charges_e": ["Mo +0.95"], "dipole_D": 2.05, "symmetry_number": 1}, "SiH3F": {"spin": "singlet", "reacting_bonds": ["Si–F 1.61 Å, order 1.06"], "charges_e": ["Si +0.43"], "dipole_D": 1.32, "symmetry_number": 3}}, "reaction_enthalpy_at_298_K_kJ_mol": {"ωB97M-V": -91.1, "PW6B95-D3(BJ)": -79.9, "PBE0-D3(BJ)": -65.9, "r²SCAN-D4": -45.3, "CCSD(T)": -87.1, "range": "45.8 kJ/mol, 62% of their mean size", "signs": "agree"}, "of_which_zero_point_kJ_mol": 7.3, "reaction_entropy_at_298_K_J_mol_K": 15.8, "ωB97M-V_reaction_free_energy_at_1_bar_kJ_mol": {"100 °C": -96.9, "200 °C": -98.1, "300 °C": -99.2, "400 °C": -100.2}, "paths": [{"whole_spin": "doublet", "tries": 264, "path": "The lowest that one search found. A lower one may exist.", "another_search": "Those tries were in two searches, and the other's path is 2.0 powers of ten slower at 300 °C in ωB97M-V.", "stages": [{"saddle_between": "the reactants' complex and the products' complex, by descents in DFT", "imaginary_mode_cm-1": "140i", "enthalpy_over_the_free_reactants_at_298_K_kJ_mol": {"ωB97M-V": -14.1, "PW6B95-D3(BJ)": -18.6, "PBE0-D3(BJ)": -13.2, "r²SCAN-D4": -10.4, "CCSD(T)": -9.0, "range": "9.6 kJ/mol, 74% of their mean size", "signs": "agree"}, "of_which_zero_point_kJ_mol": 8.2, "entropy_at_298_K_J_mol_K": -151.3, "parting": ["Mo–F 1.96 Å, order 0.57"], "forming": ["Si–F 2.28 Å, order 0.23"], "other_bonds_between_the_two": ["Mo–Si 2.72 Å, order 0.49"], "charge_on_the_first_reactants_atoms_e": -0.19, "spin_on_them": 0.58, "structure_Å": "Mo 0.00 0.00 0.00; F -0.47 1.78 0.68; F -1.63 -0.08 -0.90; O 1.29 -0.09 -1.06; O 0.13 -1.23 1.12; Si 1.59 1.49 1.62; H 1.95 2.73 0.90; H 0.89 1.68 2.91; H 2.73 0.55 1.73"}], "lowest_complexes_found": [{"what": "the products' complex", "enthalpy_over_the_free_reactants_at_298_K_kJ_mol": {"ωB97M-V": -140.5, "PW6B95-D3(BJ)": -126.8, "PBE0-D3(BJ)": -107.8, "r²SCAN-D4": -87.2, "range": "53.3 kJ/mol, 46% of their mean size", "signs": "agree"}, "entropy_at_298_K_J_mol_K": -135.5, "parting": ["Mo–F 2.21 Å, order 0.20"], "forming": ["Si–F 1.68 Å, order 0.76"], "charge_on_the_first_reactants_atoms_e": -0.28, "spin_on_them": 0.99}, {"what": "the reactants' complex", "enthalpy_over_the_free_reactants_at_298_K_kJ_mol": {"ωB97M-V": -17.1, "PW6B95-D3(BJ)": -24.2, "PBE0-D3(BJ)": -20.9, "r²SCAN-D4": -19.3, "range": "7.1 kJ/mol, 35% of their mean size", "signs": "agree"}, "entropy_at_298_K_J_mol_K": -134.5, "parting": ["Mo–F 1.88 Å, order 0.78"], "forming": ["Si–F 2.91 Å, order 0.00"], "other_bonds_between_the_two": ["Mo–Si 2.78 Å, order 0.48"], "charge_on_the_first_reactants_atoms_e": -0.19, "spin_on_them": 0.49}]}], "rates": {"°C": [100, 200, 300, 400], "log10_rate_constant_cm3_per_molecule_and_s": {"ωB97M-V": [-12.4, -12.6, -12.8, -12.8], "PW6B95-D3(BJ)": [-11.7, -12.1, -12.3, -12.5], "PBE0-D3(BJ)": [-12.5, -12.7, -12.8, -12.9], "r²SCAN-D4": [-12.9, -13.0, -13.1, -13.1], "CCSD(T)": [-13.1, -13.2, -13.2, -13.2], "range": [1.4, 1.1, 0.9, 0.7]}, "ωB97M-V_log10_chance_per_collision": [-3.0, -3.3, -3.5, -3.6], "ωB97M-V_limited_at_300_°C_by": "a saddle", "ωB97M-V_tunnelling_factor_at_the_highest_saddle": [1.0, 1.0, 1.0, 1.0]}, "doubts": ["Some of these results are doubtful; see the notes after them."], "notes_on_the_results": {"doubts": ["Only one of the two searches found the lowest saddle, and it found no other near it. So this pair's saddles are easily missed, and a far lower one may exist.", "Its highest saddle lies below the free reactants in electronic energy, where transition-state theory overstates the rate. No barrier was sought on the way into the complex before it."]}, "run_times": ["search over shapes, conformers and spins, with the learned potential OrbMol-v2, 4 runs (4 to 5 atoms): 12 to 15 s each on 4 vCPUs (AMD EPYC, Intel Xeon).", "ωB97X-D3(BJ) relaxations and vibrations, and single points in four functionals, in PySCF (5 atoms): 117 s on 8 vCPUs (AMD EPYC).", "ωB97X-D3(BJ) relaxations and vibrations, and single points in four functionals, in PySCF, 2 runs (4 to 5 atoms): 22 to 30 s each on 4 vCPUs (AMD EPYC).", "ωB97X-D3(BJ) relaxations and vibrations, and single points in four functionals, in PySCF (4 atoms): 247 s on 16 vCPUs (Intel Xeon).", "search for a reaction's path, with the learned potential OrbMol-v2, 2 runs (9 atoms): 235 to 285 s each on 16 vCPUs (AMD EPYC).", "ωB97X-D3(BJ) saddle search and vibrations, and single points in four functionals, in PySCF, 2 runs (9 atoms): 1,230 to 2,003 s each on 8 vCPUs (AMD EPYC).", "ωB97X-D3(BJ) relaxation of a complex, its vibrations, and single points in four functionals, in PySCF, 4 runs (9 atoms): 524 to 942 s each on 8 vCPUs (AMD EPYC, Intel Xeon).", "CCSD(T) in a triple-zeta basis, and MP2 in that and a quadruple-zeta one, in PySCF, 2 runs (9 atoms): 4,372 to 7,183 s each on 16 vCPUs (AMD EPYC).", "CCSD(T) in a triple-zeta basis, and MP2 in that and a quadruple-zeta one, in PySCF, 2 runs (4 to 5 atoms): 209 to 348 s each on 8 vCPUs (AMD EPYC).", "CCSD(T) in a triple-zeta basis, and MP2 in that and a quadruple-zeta one, in PySCF, 2 runs (4 to 5 atoms): 16 to 18 s each on 4 vCPUs (AMD EPYC)."]}